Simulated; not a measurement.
{"film": "amorphous In–Ga oxide (In:Ga = 1:5)", "defect": "an oxygen vacancy", "series": "Oxygen vacancies in amorphous In–Ga oxide (In:Ga = 1:5), from site to site", "method": "Plane-wave PAW DFT in our DFT code, at the one k-point (¼, ¼, ¼) and at the film's own fixed lattice. r²SCAN found the structures, with the middle of a smooth cutoff at 330 eV in the searches and then at 540 eV. HSE06, DD-PBE0 and HISS are single points at those structures, at 510 eV. DD-PBE0 has 1/ε∞ = 0.298 of exact exchange, by the film's calculated ε∞, and HISS is a double range-separated hybrid. An even number of electrons was relaxed without spin, and then tested for a lower magnetic state in r²SCAN, but in the hybrids only at saddles with a narrow gap. \"HSE06, relaxed\" is no single point, but has each structure converged again in HSE06. At each charge DFT relaxed starting structures about the site, and for a full shell that stayed there a learned potential proposed more. The lowest form at the site was taken, which needn't be the lowest in the cell. Where hops were searched, it then settled, step by step, into any lower minimum that it reaches with its electrons kept, either over less than 0.2 eV or, if that minimum is no hop away, by a way no higher than its lowest hop. Values are for the settled form unless they say otherwise. A vacancy lies at that O site of the perfect film which is left over when all O are matched to those by the least movement, so it can move while trapped electrons stay on some of the same metals. An ionised one often settles at another site, and its main level then includes that move. Annealing, which wasn't done, would let an ionised one find lower sites and the glass close up further about it, and so raise its levels. A hop moves an O or H by over 1.5 Å to another site, or changes what an H is bonded to. It keeps any trapped electrons at every minimum and saddle on its way, and in r²SCAN has a barrier back of at least 0.15 eV. Its barrier is r²SCAN's highest saddle over the start, with no zero-point energy or correction for images. Where it has several, those within 0.1 eV of that one were tested too, and some lower ones, as where its prefactor is large. Its rate adds the waiting time over any of them that lengthens the wait by a quarter or more in some method. An untested one may still be the slowest. A rate is along that one way, and counts no time in any minimum but the start. A hop's end may fall further. A single hop may be undone, so these aren't the activation energies of diffusion. Climbing-image nudged elastic bands (NEBs) ran towards the likeliest neighbouring minima. A saddle was sought at each hump, and any that converged was relaxed down both sides, until saddles, or NEBs with no hump, joined the two ends, or a few rounds had run. The lowest hops found are given, with each sort of end in turn. Rates are from harmonic transition-state theory with quantum modes and no thermal expansion, times Skodje and Truhlar's tunnelling factor for a parabolic barrier. A prefactor is one saddle's rate divided by exp(−barrier/kT), so it includes the zero-point energy, which the barrier leaves out. Every method's rate has r²SCAN's prefactor, in which any other mode within 15 cm⁻¹ of zero counts as 15. The modes are the whole cell's, at the lower cutoff. Structures and charges are r²SCAN's. In, Ga and Zn count as bonded to O within 2.65, 2.35 and 2.5 Å, and to H within 2.45, 2.2 and 2.25. A bond to O is broken or made if it passes that by 0.15 Å on both sides. Coordinates are in Å from the O, the vacant site, the H or the middle of two H.", "film's_making": "The film is modelled by 8 cubic, periodic and stoichiometric cells of 180 atoms, with no surface and no hydrogen of their own. A learned potential cooled each from a melt, at 10 K/ps from 1,900 to 700 K, at no pressure. r²SCAN relaxed the cells to zero pressure, though a cube keeps a shear stress of about 1 GPa, and aged them: it put a vacancy (neutral, and +2) or a proton at each O, or a hydride beside each metal atom, relaxed, undid that and relaxed again, and kept any form that was over 0.04 eV lower with no O–O or metal–metal bond. A wider search can still find lower ones. A sputtered or ALD film isn't made so, and its structure may differ.", "known_errors": "At 34 sites r²SCAN's search was repeated with twice the effort and another seed. Of their 50 lowest barriers, 37 stayed within 0.05 eV. The rest moved by a median of 24%, and three several-fold, mostly as the defect began in another form. At the full cutoff and with opposite finite differences, 12 hops' r²SCAN prefactors moved by 0.08 of a decade (root mean square; 20%), but the harmonic approximation itself wasn't tested. Converged again in cells eight times as large, in r²SCAN at the lower cutoff, 61 barriers moved by 0.10 eV (root mean square; 12% of their mean), and most where the defect rearranges the film widely. Nine more had saddles whose filled level lay over r²SCAN's conduction edge or within 0.3 eV of it, and at least four of those ionised. Even with their electrons kept at the defect, the nine fell by 25% on average (17% in HSE06 at those structures), and two by over 75%. At the same structures, 31 r²SCAN barriers differed in VASP by 0.05 eV (root mean square; 6%). Against the RPA at the same structures, 36 barriers of defects with H were on average 12% lower in r²SCAN, and 7 to 8% in HSE06 and DD-PBE0, while HISS's scattered by 12%. For 24 of bare vacancies, the root mean square difference was 5% in HSE06 and DD-PBE0, 10% in r²SCAN and 14% in HISS. ", "lab_check": "We found no measured barrier or rate that is known to be this defect's, so these values are unchecked. Models of films' anneals and transistors' drift that were built on like calculations have missed their tests against measurements.", "cell": {"atoms": "In12 Ga60 O108", "side_Å": 13.06, "film's_density_g/cm³": 5.5}, "site": "cell 3, site 95 (Ga3), an O that was chosen at random, apart from its cell's others", "charges": [{"charge": "+2", "start": {"vacant_O_site_in_the_perfect_film,_which_isn't_the_chosen_one": {"its_metals_(and_how_many_O_each_has)": "Ga at 1.85 Å (4 O), Ga at 2.02 Å (5 O), Ga at 2.03 Å (5 O)", "Bader_charge_e": -1.33, "electron's_potential_energy_over_the_mean_at_O_eV": 0.23}}, "search": "19 relaxations at neighbouring places, 42 NEBs and 45 saddles", "hops": [{"hop": "the vacancy moves", "saddles_on_the_way": 2, "at_the_highest": "a rearrangement on the way", "film's_change": {"furthest_move": "O by 1.61 Å", "move_over_0.5_Å": "8 O and 4 Ga", "bonds_broken": "5 Ga–O", "bonds_made": "1 In–O and 5 Ga–O"}, "saddle": {"its_unstable_mode_moves_most": "Ga", "moving_O's_metals": "Ga at 1.92 Å (4 O), Ga at 1.97 Å (4 O), Ga at 2.13 Å (4 O)", "atoms_within_3.5_Å_of_the_moving_O_xyz": "O 0.00 0.00 0.00; Ga 0.04 1.59 -1.08; Ga -1.58 -0.94 0.71; Ga 0.00 1.20 1.76; O 0.10 2.56 0.55; O -1.60 0.32 2.06; Ga 0.78 -1.66 -2.01; O -0.80 -2.54 1.11; O -1.61 1.70 -1.85; O 2.20 -0.64 -1.94; O 1.63 2.22 -1.85; In 1.19 -2.78 1.61; Ga 3.40 -0.61 -0.57", "imaginary_wavenumber_cm⁻¹": 101}, "end": {"metals_about_the_emptied_site": "Ga3"}, "end_over_the_start_eV": {"r²SCAN": 0.98, "HSE06": 1.11, "DD-PBE0": 1.18, "HISS": 1.34, "HSE06, relaxed": 1.12}, "barrier_eV": {"r²SCAN": 1.16, "HSE06": 1.22, "DD-PBE0": 1.26, "HISS": 1.37, "HSE06, relaxed": 1.22}, "barrier's_range_across_methods": {"eV": 0.21, "percent_of_their_mean": 17}, "zero-point_change_eV": -0.04, "other_saddles_that_slow_it": [{"over_r²SCAN's_highest_eV": {"r²SCAN": -0.06, "HSE06": 0.0, "DD-PBE0": 0.02, "HISS": 0.06}, "imaginary_wavenumber_cm⁻¹": 110, "zero-point_change_eV": -0.06, "prefactor_THz": {"100 °C": 28.0, "250 °C": 21.0, "400 °C": 19.0}}], "rates": {"100 °C": {"prefactor_THz": 12.0, "log10_of_the_rate_per_second": {"r²SCAN": -2.6, "HSE06": -3.5, "DD-PBE0": -4.2, "HISS": -6.0, "HSE06, relaxed": -3.5}, "range_in_decades": 3.4}, "250 °C": {"prefactor_THz": 11.0, "log10_of_the_rate_per_second": {"r²SCAN": 1.8, "HSE06": 1.1, "DD-PBE0": 0.6, "HISS": -0.6, "HSE06, relaxed": 1.1}, "range_in_decades": 2.4}, "400 °C": {"prefactor_THz": 11.0, "log10_of_the_rate_per_second": {"r²SCAN": 4.3, "HSE06": 3.7, "DD-PBE0": 3.3, "HISS": 2.4, "HSE06, relaxed": 3.7}, "range_in_decades": 1.9}}, "notes": ["Its rates count the other saddle given too, while the barrier and the prefactor beside them are those of r²SCAN's highest alone. A height over it is from single points at both saddles, as the search left them, with spin tested only at a narrow gap. Relaxed HSE06 takes HSE06's."]}, {"hop": "the vacancy moves", "saddles_on_the_way": 3, "film's_change": {"furthest_move": "O by 2.92 Å", "move_over_0.5_Å": "4 O, 3 Ga and 1 In", "bonds_broken": "2 In–O and 3 Ga–O", "bonds_made": "1 In–O and 6 Ga–O"}, "saddle": {"its_unstable_mode_moves_most": "O", "moving_O's_metals": "Ga at 1.78 Å (4 O), Ga at 1.80 Å (4 O)", "atoms_within_3.5_Å_of_the_moving_O_xyz": "O 0.00 0.00 0.00; Ga -1.51 0.46 0.83; Ga 1.00 -0.51 -1.42; O 1.98 1.69 0.61; O 0.35 -2.24 -1.53; O -0.71 1.42 2.24; O -2.67 -0.87 0.32; Ga 0.90 2.72 -0.60; O 2.66 0.16 -1.58; O -0.80 2.68 -1.33; O 0.34 -0.01 -3.10; In -1.64 -2.67 -0.32; Ga 0.99 2.28 2.08", "imaginary_wavenumber_cm⁻¹": 115}, "end": {"metals_about_the_emptied_site": "In2Ga"}, "end_over_the_start_eV": {"r²SCAN": 1.87, "HSE06": 1.97, "DD-PBE0": 2.03, "HISS": 2.22, "HSE06, relaxed": 1.97}, "barrier_eV": {"r²SCAN": 2.28, "HSE06": 2.38, "DD-PBE0": 2.44, "HISS": 2.62, "HSE06, relaxed": 2.38}, "barrier's_range_across_methods": {"eV": 0.34, "percent_of_their_mean": 14}, "zero-point_change_eV": -0.03, "rates": {"100 °C": {"prefactor_THz": 8.7, "log10_of_the_rate_per_second": {"r²SCAN": -17.9, "HSE06": -19.2, "DD-PBE0": -20.0, "HISS": -22.5, "HSE06, relaxed": -19.2}, "range_in_decades": 4.6}, "250 °C": {"prefactor_THz": 7.8, "log10_of_the_rate_per_second": {"r²SCAN": -9.1, "HSE06": -10.0, "DD-PBE0": -10.6, "HISS": -12.4, "HSE06, relaxed": -10.1}, "range_in_decades": 3.3}, "400 °C": {"prefactor_THz": 7.4, "log10_of_the_rate_per_second": {"r²SCAN": -4.2, "HSE06": -4.9, "DD-PBE0": -5.4, "HISS": -6.8, "HSE06, relaxed": -5.0}, "range_in_decades": 2.5}}}, {"hop": "the vacancy moves", "saddles_on_the_way": 1, "at_the_highest": "a rearrangement on the way", "film's_change": {"furthest_move": "O by 2.98 Å", "move_over_0.5_Å": "6 O and 4 Ga", "bonds_broken": "7 Ga–O", "bonds_made": "6 Ga–O"}, "saddle": {"its_unstable_mode_moves_most": "O", "moving_O's_metals": "Ga at 1.92 Å (4 O), Ga at 1.93 Å (5 O), Ga at 2.17 Å (5 O)", "atoms_within_3.5_Å_of_the_moving_O_xyz": "O 0.00 0.00 0.00; Ga -1.21 0.31 1.46; Ga 1.23 -1.36 -0.59; Ga -1.67 0.53 -1.28; Ga 0.82 2.04 -1.06; O -1.90 1.62 0.30; O -0.21 1.19 -2.33; O 2.38 -0.62 1.01; O -2.22 -1.28 -0.99; O 0.34 -1.82 -2.16; O 0.70 2.80 0.61; O 1.06 -2.85 0.51; O 0.08 -1.93 2.74; O -2.96 -0.59 1.62; Ga 1.75 -2.11 2.07; O -1.00 0.58 3.25; Ga -1.33 -2.42 -2.15", "imaginary_wavenumber_cm⁻¹": 64}, "end": {"metals_about_the_emptied_site": "Ga3"}, "end_over_the_start_eV": {"r²SCAN": 2.48, "HSE06": 2.6, "DD-PBE0": 2.6, "HISS": 2.68, "HSE06, relaxed": 2.6}, "barrier_eV": {"r²SCAN": 3.42, "HSE06": 3.51, "DD-PBE0": 3.58, "HISS": 3.8, "HSE06, relaxed": 3.52}, "barrier's_range_across_methods": {"eV": 0.38, "percent_of_their_mean": 11}, "zero-point_change_eV": -0.05, "rates": {"100 °C": {"prefactor_THz": 42.0, "log10_of_the_rate_per_second": {"r²SCAN": -32.5, "HSE06": -33.8, "DD-PBE0": -34.8, "HISS": -37.7, "HSE06, relaxed": -33.9}, "range_in_decades": 5.1}, "250 °C": {"prefactor_THz": 36.0, "log10_of_the_rate_per_second": {"r²SCAN": -19.3, "HSE06": -20.3, "DD-PBE0": -20.9, "HISS": -23.0, "HSE06, relaxed": -20.3}, "range_in_decades": 3.7}, "400 °C": {"prefactor_THz": 34.0, "log10_of_the_rate_per_second": {"r²SCAN": -12.0, "HSE06": -12.8, "DD-PBE0": -13.3, "HISS": -14.9, "HSE06, relaxed": -12.8}, "range_in_decades": 2.9}}}]}, {"charge": "0", "start": {"vacant_O_site_in_the_perfect_film": {"its_metals_(and_how_many_O_each_has)": "Ga at 1.84 Å (4 O), Ga at 1.84 Å (4 O), Ga at 1.92 Å (5 O)", "Bader_charge_e": -1.32, "electron's_potential_energy_over_the_mean_at_O_eV": -0.75}, "trapped_electrons": {"of_the_highest_filled_level": "Ga with 3 O has 21% (and gains 0.70 e), Ga with 4 O has 16% (and gains 0.51 e)", "closest_of_those_metals": "Ga–Ga at 2.65 Å, against 3.38 in the perfect film"}}, "search": "12 relaxations at neighbouring places, 23 NEBs and 24 saddles", "ionising": "It can give electrons to the conduction band. In r²SCAN the lowest such way found has its top 2.49 eV over the start. That is only an upper bound, and has no rate, since the band lies well over its true edge at this k-point.", "hops": [{"hop": "the vacancy moves", "saddles_on_the_way": 1, "film's_change": {"furthest_move": "O by 1.91 Å", "move_over_0.5_Å": "1 O", "bonds_broken": "1 Ga–O", "bonds_made": "1 Ga–O"}, "saddle": {"its_unstable_mode_moves_most": "O", "moving_O's_metals": "Ga at 1.87 Å (4 O), Ga at 1.89 Å (4 O)", "atoms_within_3.5_Å_of_the_moving_O_xyz": "O 0.00 0.00 0.00; Ga 0.31 -1.60 -0.92; Ga 0.18 1.61 -0.96; Ga 2.39 0.22 0.57; Ga -2.35 0.14 1.38; O 0.17 -2.81 0.45; O -0.27 2.82 0.44; O -1.27 1.25 -2.28; O 1.94 -0.70 2.13; Ga 0.73 -2.14 2.09; O -2.76 1.49 0.13; O -0.72 -1.90 -2.39; O 1.70 -1.82 -2.18; Ga -2.87 0.63 -1.53; O -1.05 -2.01 2.63; O -3.12 -1.20 -1.01", "imaginary_wavenumber_cm⁻¹": 290}, "end": {"trapped_electrons": {"of_the_highest_filled_level": "Ga with 3 O has 39% (and gains 0.94 e)"}, "metals_about_the_emptied_site": "Ga3"}, "end_over_the_start_eV": {"r²SCAN": -0.58, "HSE06": -0.57, "DD-PBE0": -0.59, "HISS": -0.62, "HSE06, relaxed": -0.59}, "barrier_eV": {"r²SCAN": 1.02, "HSE06": 1.2, "DD-PBE0": 1.29, "HISS": 1.42, "HSE06, relaxed": 1.17}, "barrier's_range_across_methods": {"eV": 0.41, "percent_of_their_mean": 33}, "zero-point_change_eV": -0.03, "rates": {"100 °C": {"prefactor_THz": 55.0, "log10_of_the_rate_per_second": {"HSE06": -2.5, "DD-PBE0": -3.7, "HISS": -5.5, "HSE06, relaxed": -2.1}, "range_in_decades": 3.4}, "250 °C": {"prefactor_THz": 53.0, "log10_of_the_rate_per_second": {"HSE06": 2.2, "DD-PBE0": 1.3, "HISS": 0.0, "HSE06, relaxed": 2.4}, "range_in_decades": 2.4}, "400 °C": {"prefactor_THz": 52.0, "log10_of_the_rate_per_second": {"HSE06": 4.7, "DD-PBE0": 4.1, "HISS": 3.0, "HSE06, relaxed": 4.9}, "range_in_decades": 1.9}}, "notes": ["At the saddle, in r²SCAN, the highest filled level lies over the conduction edge or within 0.3 eV of it, so in a larger cell the band may take its electrons.", "At the saddle, in r²SCAN, HSE06, DD-PBE0, HISS and relaxed HSE06, two electrons are unpaired, though the structure was found without spin."]}]}], "note_on_the_runs": "A run of rough relaxations has up to four, with the time of all and the steps of the longest.", "run_times": ["rough r²SCAN relaxations of a search, in our DFT code, 9 runs (179 atoms): 461 to 1,045 s each on 4 vCPUs (AMD EPYC, Intel Xeon).", "rough r²SCAN bands, with their saddles and descents, in our DFT code, 44 runs (179 atoms): 123 to 3,707 s each on 8 vCPUs (AMD EPYC, Intel Xeon).", "rough r²SCAN bands, with their saddles and descents, in our DFT code, 21 runs (179 atoms): 199 to 4,472 s each on 4 vCPUs (AMD EPYC, Intel Xeon).", "r²SCAN saddle search and single point, in our DFT code, 4 runs (179 atoms): 497 to 1,851 s each on 8 vCPUs (Intel Xeon).", "single points in HSE06, DD-PBE0, HISS, with the search for lower states, in our DFT code, 8 runs (179 atoms): 40 to 233 s each on one H100.", "HSE06 saddle search and single point, in our DFT code, 4 runs (179 atoms): 28 to 100 s each on one H100.", "r²SCAN relaxation and single point, in our DFT code, 5 runs (179 atoms): 215 to 516 s each on 8 vCPUs (AMD EPYC, Intel Xeon).", "HSE06 relaxation and single point, in our DFT code, 4 runs (179 atoms): 26 to 34 s each on one H100.", "the whole cell's rough r²SCAN force constants, by finite differences, in our DFT code, 7 runs (179 atoms): 196 to 248 s each on one H100.", "single points in r²SCAN, HSE06, DD-PBE0, HISS, with the search for lower states, in our DFT code, 2 runs (179 atoms): 50 to 59 s each on one H100."]}